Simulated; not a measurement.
{"property": "how strain changes a point defect's energies", "host": "4H-SiC", "formula": "SiC", "defect": "P on a site of Si paired with vanadium on a site of Si", "symbol": "P_Si–V_Si", "method": "Plane-wave PAW DFT, in a supercell of 400 sites with one k-point at Γ, Gaussian smearing of 0.01 eV and no symmetry, at 0 K and without vibrations, dispersion or spin–orbit coupling. Each charge starts from its own lowest site, structure and spin, which a search of many sites, rebonded shapes and random moves had found in r²SCAN and HSE06, without strain and with an older build. HSE06 relaxed the atoms to 0.005 eV/Å without strain, and to 0.01 at each strain of the series. DD-r²SCAN and r²SCAN each moved the atoms again, without strain. Each method has its own lattice and elastic constants, and its cutoff's middle is 390 eV in HSE06, 450 eV in DD-r²SCAN and 450 eV in r²SCAN. DD-r²SCAN is a dielectric-dependent global hybrid on r²SCAN, whose 15.1% of exact exchange is the inverse of r²SCAN's optical permittivity. G₀W₀ gives only the slope of the host's gap, on r²SCAN's orbitals and lattice and among 6×6×2 k-points. Each relaxed cell was searched for lower electronic states, with an open shell's net spin held. A strained one starts from the unstrained structure and magnetic order, so another form may come lower under strain. Dipoles come from the stress less the perfect supercell's, averaged over the defect's own symmetry. Charged formation energies have Kumagai and Oba's correction, with r²SCAN's static permittivity and its slope in the strain. Their dipoles take the band edge's own slope, in place of the program's estimated offset.", "known_error": "Against measurements, and as a share of their mean size, HSE06 missed the volumes of 12 dopants in Si, Ge, GaAs and diamond by 20% on average, the pressure shifts of 16 levels in Si, Ge, GaAs and InP by 19%, and the traceless dipoles of 6 defects in Si and diamond by 26%, with every clear sign right. Most of those levels' shifts are largely the band's own. No other host was checked, and so no oxide or nitride.", "definitions": "Strain and stress are positive in tension. The conventional cell's a lies along x and its b in the plane of x and y, and tensors are listed as xx, yy, zz, yz, xz and xy. The elastic dipole is minus the formation energy's slope in the strain, with the atoms' chemical potentials fixed. The relaxation volume is that energy's slope in the pressure, where 1 Å³ is 6.24 meV/GPa. It's the crystal's change of volume at a fixed number of sites. An atom's listed neighbours are only its nearest, and may leave out bonds that are over about a tenth longer. A charged defect's values depend on where its electrons go, and have the Fermi level tied to the valence band's top unless they name the conduction band. Where a strain splits either edge, dipoles and slopes take its mean, while the series takes the highest valence state and the lowest conduction one. Under biaxial strain the crystal is a film on the named plane with a free face, and under uniaxial stress a bar along the named direction with free sides, both by linear elasticity. Slopes are for the printed orientation under each equivalent plane or direction. The series takes at each sign the one that lowers the energy most, as if the defect could turn. Each charge is oriented and turned by itself, so the difference of two charges' printed slopes needn't be a level's. The values hold only for the printed form and its copies under the host's symmetry. Any form on an unlike site or along an unlike bond (basal instead of along c, or the reverse) wasn't strained, though it can lie close in energy and have slopes of the other sign.", "notes": ["At the charge +2: In the search this pair lay above its separated parts at every Fermi level, so it isn't bound, and would last only while they can't move."], "host_crystal": {"space_group": "P6_3mc", "a_b_c_Å": {"HSE06": [3.073, 3.073, 10.056], "DD-r²SCAN": [3.069, 3.069, 10.048], "r²SCAN": [3.078, 3.078, 10.077]}, "volume_per_atom_Å3": {"HSE06": 10.28, "DD-r²SCAN": 10.25, "r²SCAN": 10.33}, "bulk_modulus_GPa": {"HSE06": 233, "DD-r²SCAN": 235, "r²SCAN": 227}, "elastic_constants_in_HSE06_GPa": {"C11": 528, "C12": 115, "C13": 58, "C33": 577, "C44": 171, "C66": 207}, "band_gap_eV": {"HSE06": 3.15, "DD-r²SCAN": 3.51, "r²SCAN": 2.61}, "gap_under_pressure_meV_per_GPa": {"HSE06": 2.4, "DD-r²SCAN": 3.0, "r²SCAN": 2.2, "G₀W₀": 4.4}, "dipole_to_add_per_unit_charge_for_the_conduction_band_in_HSE06_eV": [-2.6, -2.6, 6.7, 0.0, 0.0, 0.0]}, "states": [{"charge": 2, "net_spin_μB": 0, "structure_in_HSE06": {"point_group_within_0.1_Å": "1", "in_words": "One P has 4 C at 1.80 to 1.81 Å, and lies on a site of Si, which in the perfect crystal has 4 neighbours at a mean 1.88 Å. One V has 4 C at 1.90 to 1.96 Å, and lies on a site of Si, which in the perfect crystal has 4 neighbours at a mean 1.88 Å.", "nearest_atoms_Å": ["P -0.78 -1.35 0.03", "V 0.78 1.35 -0.03", "C 0.71 -0.53 -0.59", "C -2.24 -0.47 -0.58", "C -0.76 -1.33 1.84", "C -0.77 -3.05 -0.58", "C -0.78 2.25 -0.60", "C 2.35 2.25 -0.61", "C 0.78 1.34 1.88"]}, "Bader_charges_and_volumes_in_HSE06": "P +2.59 e and 6.2 Å³; V +1.74 e and 8.2 Å³; the perfect host's C -2.87 e and 16.3 Å³; the perfect host's Si +2.87 e and 4.3 Å³", "elastic_dipole_eV": {"HSE06": [2.5, 4.5, -9.5, 0.2, -0.1, 1.0], "DD-r²SCAN": [2.8, 4.8, -9.3, 0.2, -0.1, 1.0], "r²SCAN": [3.5, 5.3, -8.9, 0.2, -0.1, 1.0]}, "relaxation_volume_Å3": {"HSE06": -0.6, "DD-r²SCAN": -0.4, "r²SCAN": 0.0}, "relaxation_volume_with_the_Fermi_level_at_the_conduction_band_Å3": {"HSE06": 0.2, "DD-r²SCAN": 0.5, "r²SCAN": 0.7}, "slopes_of_the_formation_energy": {"meV_per_%_of_biaxial_strain": {"(0 0 1)": {"HSE06": -89, "DD-r²SCAN": -93, "r²SCAN": -104}}, "meV_per_%_of_strain_under_uniaxial_stress": {"[1 0 0]": {"HSE06": -23, "DD-r²SCAN": -25, "r²SCAN": -31}, "[1 1 0]": {"HSE06": -51, "DD-r²SCAN": -53, "r²SCAN": -58}, "[0 1 0]": {"HSE06": -31, "DD-r²SCAN": -33, "r²SCAN": -37}}}}, {"charge": 1, "net_spin_μB": 1, "structure_in_HSE06": {"point_group_within_0.04_Å": "1", "in_words": "One V has 4 C at 1.95 to 2.00 Å, and lies on a site of Si, which in the perfect crystal has 4 neighbours at a mean 1.88 Å. One P has 4 C at 1.78 to 1.82 Å, and lies on a site of Si, which in the perfect crystal has 4 neighbours at a mean 1.88 Å. The largest moments, in μB, are 0.95 on V.", "nearest_atoms_Å": ["V -0.78 -1.35 -0.03", "P 0.78 1.35 0.03", "C 0.83 -0.32 -0.60", "C 2.26 2.20 -0.57", "C -0.71 2.18 -0.57", "C 0.77 1.33 1.85", "C -2.38 -0.41 -0.63", "C -0.78 -3.21 -0.60", "C -0.77 -1.36 1.95"]}, "Bader_charges_and_volumes_in_HSE06": "V +1.67 e and 8.6 Å³; P +2.61 e and 6.1 Å³", "elastic_dipole_eV": {"HSE06": [3.2, 5.4, -4.1, -1.0, 0.5, 1.7], "DD-r²SCAN": [3.3, 5.9, -4.1, -1.2, 0.3, 1.5], "r²SCAN": [3.5, 5.9, -3.9, -1.2, 0.4, 1.5]}, "relaxation_volume_Å3": {"HSE06": 1.0, "DD-r²SCAN": 1.1, "r²SCAN": 1.3}, "relaxation_volume_with_the_Fermi_level_at_the_conduction_band_Å3": {"HSE06": 1.4, "DD-r²SCAN": 1.6, "r²SCAN": 1.6}, "slopes_of_the_formation_energy": {"meV_per_%_of_biaxial_strain": {"(0 0 1)": {"HSE06": -94, "DD-r²SCAN": -99, "r²SCAN": -101}}, "meV_per_%_of_strain_under_uniaxial_stress": {"[1 0 0]": {"HSE06": -24, "DD-r²SCAN": -24, "r²SCAN": -26}, "[1 1 0]": {"HSE06": -61, "DD-r²SCAN": -63, "r²SCAN": -63}, "[0 1 0]": {"HSE06": -26, "DD-r²SCAN": -32, "r²SCAN": -33}}}}, {"charge": 0, "net_spin_μB": 2, "structure_in_HSE06": {"point_group_within_0.04_Å": "1", "in_words": "One V has 4 C at 2.01 to 2.05 Å, and lies on a site of Si, which in the perfect crystal has 4 neighbours at a mean 1.88 Å. One P has 4 C at 1.76 to 1.83 Å, and lies on a site of Si, which in the perfect crystal has 4 neighbours at a mean 1.88 Å. The largest moments, in μB, are 1.76 on V.", "nearest_atoms_Å": ["V -0.79 -1.34 -0.03", "P 0.79 1.34 0.03", "C 0.89 -0.30 -0.61", "C 2.26 2.22 -0.56", "C -0.72 2.19 -0.57", "C 0.76 1.33 1.85", "C -2.44 -0.38 -0.63", "C -0.78 -3.25 -0.63", "C -0.78 -1.34 2.01"]}, "Bader_charges_and_volumes_in_HSE06": "V +1.53 e and 9.3 Å³; P +2.62 e and 6.1 Å³", "elastic_dipole_eV": {"HSE06": [5.9, 6.7, 1.6, -0.3, 0.0, 1.3], "DD-r²SCAN": [6.1, 7.0, 1.8, -0.3, 0.0, 1.3], "r²SCAN": [5.8, 6.5, 1.4, -0.3, 0.0, 1.3]}, "relaxation_volume_Å3": {"HSE06": 3.2, "DD-r²SCAN": 3.4, "r²SCAN": 3.2}, "slopes_of_the_formation_energy": {"meV_per_%_of_biaxial_strain": {"(0 0 1)": {"HSE06": -123, "DD-r²SCAN": -128, "r²SCAN": -121}}, "meV_per_%_of_strain_under_uniaxial_stress": {"[1 0 0]": {"HSE06": -43, "DD-r²SCAN": -46, "r²SCAN": -44}, "[1 1 0]": {"HSE06": -65, "DD-r²SCAN": -68, "r²SCAN": -64}, "[0 1 0]": {"HSE06": -37, "DD-r²SCAN": -40, "r²SCAN": -37}}}}], "levels": [{"transition": "(+2/+1)", "above_the_valence_band_eV": {"HSE06": 0.54, "DD-r²SCAN": 0.68, "r²SCAN": 0.46}, "growth_of_its_distance_from_the_valence_band_meV_per_GPa": {"HSE06": 10, "DD-r²SCAN": 10, "r²SCAN": 8}, "growth_of_its_distance_from_the_conduction_band_meV_per_GPa": {"HSE06": -8, "DD-r²SCAN": -7, "r²SCAN": -6}}, {"transition": "(+1/0)", "above_the_valence_band_eV": {"HSE06": 1.51, "DD-r²SCAN": 1.6, "r²SCAN": 1.3}, "growth_of_its_distance_from_the_valence_band_meV_per_GPa": {"HSE06": 14, "DD-r²SCAN": 14, "r²SCAN": 12}, "growth_of_its_distance_from_the_conduction_band_meV_per_GPa": {"HSE06": -12, "DD-r²SCAN": -11, "r²SCAN": -10}}], "agreement_of_the_methods": "Each of the defect's volumes and slopes has 3 methods. Of the 19 that aren't close to zero, they agree on every sign, and their range is a median 14% of the largest size. They agree on the order of the charges' volumes.", "series_in_HSE06": {"hydrostatic_pressure": {"volume_change_%": [-1.5, 0.0, 1.5], "pressure_GPa": [3.6, 0.0, -3.38], "band_gap_eV": [3.154, 3.146, 3.137], "charge_+2": {"change_in_formation_energy_meV": [-13, 0, 12], "the_same_at_the_conduction_band_meV": [3, 0, -6], "mean_distance_from_P_to_its_4_nearest_C_Å": [1.799, 1.808, 1.817], "mean_distance_from_V_to_its_4_nearest_C_Å": [1.907, 1.916, 1.924]}, "charge_+1": {"change_in_formation_energy_meV": [22, 0, -22], "the_same_at_the_conduction_band_meV": [30, 0, -31], "mean_distance_from_V_to_its_4_nearest_C_Å": [1.958, 1.967, 1.976], "mean_distance_from_P_to_its_4_nearest_C_Å": [1.797, 1.806, 1.815]}, "charge_0": {"change_in_formation_energy_meV": [71, 0, -70], "mean_distance_from_V_to_its_4_nearest_C_Å": [2.018, 2.028, 2.038], "mean_distance_from_P_to_its_4_nearest_C_Å": [1.796, 1.805, 1.814]}, "(+2/+1)_above_the_valence_band_eV": [0.574, 0.538, 0.504], "(+1/0)_above_the_valence_band_eV": [1.564, 1.515, 1.466]}, "biaxial_strain_on_(0 0 1)": {"strain_%": [-2.0, -1.0, 0.0, 1.0, 2.0], "stress_GPa": [-13.71, -6.58, 0.0, 6.06, 11.62], "volume_change_per_unit_strain": 1.8, "band_gap_eV": [2.986, 3.073, 3.146, 3.145, 3.042], "rise_of_the_valence_top_beyond_its_mean_slope_meV": [14, 3, 0, 62, 158], "charge_+2": {"change_in_formation_energy_meV": [189, 93, 0, 29, 119], "the_same_at_the_conduction_band_meV": [-131, -53, 0, 28, -89], "mean_distance_from_P_to_its_4_nearest_C_Å": [1.789, 1.798, 1.808, 1.818, 1.828], "mean_distance_from_V_to_its_4_nearest_C_Å": [1.894, 1.905, 1.916, 1.927, 1.938]}, "charge_+1": {"change_in_formation_energy_meV": [185, 94, 0, -36, -44], "the_same_at_the_conduction_band_meV": [25, 21, 0, -37, -147], "mean_distance_from_V_to_its_4_nearest_C_Å": [1.943, 1.954, 1.967, 1.98, 1.992], "mean_distance_from_P_to_its_4_nearest_C_Å": [1.787, 1.796, 1.806, 1.816, 1.826]}, "charge_0": {"change_in_formation_energy_meV": [230, 119, 0, -126, -256], "mean_distance_from_V_to_its_4_nearest_C_Å": [2.0, 2.014, 2.028, 2.042, 2.056], "mean_distance_from_P_to_its_4_nearest_C_Å": [1.786, 1.796, 1.805, 1.815, 1.825]}, "(+2/+1)_above_the_valence_band_eV": [0.535, 0.539, 0.538, 0.473, 0.376], "(+1/0)_above_the_valence_band_eV": [1.56, 1.54, 1.515, 1.425, 1.302]}, "uniaxial_stress_along_[1 0 0]_unless_another_is_named": {"strain_%": [-1.0, 0.0, 1.0], "stress_GPa": [-5.12, 0.0, 4.87], "volume_change_per_unit_strain": 0.71, "band_gap_eV": [3.04, 3.146, 3.068], "rise_of_the_valence_top_beyond_its_mean_slope_meV": [55, 0, 50], "charge_+2": {"direction": ["[1 0 0]", null, "[1 1 0]"], "change_in_formation_energy_meV": [129, 0, 43], "the_same_at_the_conduction_band_meV": [-83, 0, -113], "mean_distance_from_P_to_its_4_nearest_C_Å": [1.804, 1.808, 1.811], "mean_distance_from_V_to_its_4_nearest_C_Å": [1.912, 1.916, 1.921]}, "charge_+1": {"direction": ["[1 0 0]", null, "[1 1 0]"], "change_in_formation_energy_meV": [74, 0, -14], "the_same_at_the_conduction_band_meV": [-32, 0, -92], "mean_distance_from_V_to_its_4_nearest_C_Å": [1.962, 1.967, 1.972], "mean_distance_from_P_to_its_4_nearest_C_Å": [1.802, 1.806, 1.809]}, "charge_0": {"direction": ["[0 1 0]", null, "[1 1 0]"], "change_in_formation_energy_meV": [34, 0, -68], "mean_distance_from_V_to_its_4_nearest_C_Å": [2.022, 2.028, 2.034], "mean_distance_from_P_to_its_4_nearest_C_Å": [1.801, 1.805, 1.808]}, "(+2/+1)_above_the_valence_band_eV": [0.484, 0.538, 0.481], "(+1/0)_above_the_valence_band_eV": [1.474, 1.515, 1.461]}}, "run_times": ["HSE06 relaxation and search for lower states of the perfect supercell, in the DFT code (400 atoms): 36 s on one H200.", "HSE06 relaxation and search for lower states, in the DFT code, 3 runs (400 atoms): 40 to 63 s each on one H100.", "HSE06 relaxations and searches for lower states under strain of the perfect supercell, in the DFT code, 4 runs (400 atoms): 63 to 113 s each on one H200.", "HSE06 relaxations and searches for lower states under strain of the perfect supercell, in the DFT code (400 atoms): 61 s on one H100.", "HSE06 relaxations and searches for lower states under strain, in the DFT code, 3 runs (400 atoms): 247 to 369 s each on one H100.", "DD-r²SCAN relaxation and search for lower states of the perfect supercell, in the DFT code (400 atoms): 45 s on one H100.", "DD-r²SCAN relaxation and search for lower states, in the DFT code, 3 runs (400 atoms): 49 to 81 s each on one H100.", "r²SCAN relaxation and search for lower states of the perfect supercell, in the DFT code (400 atoms): 122 s on 16 vCPUs (AMD EPYC).", "r²SCAN relaxation and search for lower states, in the DFT code, 3 runs (400 atoms): 287 to 354 s each on 16 vCPUs (AMD EPYC 9755, Intel Xeon 6975P-C)."]}